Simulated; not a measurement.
{"material": "Fm-3m BaS(100) on F-43m InP(110)", "family": "junctions of semiconductors and insulators", "design": {"substrate": "InP", "film": "BaS", "fit": 1}, "method": "One abrupt interface between two stoichiometric slabs in vacuum, at 0 K, with the film strained to the substrate. Indices are on the axes of each space group's standard setting. Each crystal was relaxed beforehand in r²SCAN+rVV10 in VASP. The learned potential PET-MAD ranked its faces and endings, and with D3 chose the arrangement, and but for magnetic metals and some other magnets set the film's thinning and inner displacements and each slab's far face, which DFT holds as they are. r²SCAN+rVV10 in our DFT code (PAW, 480 eV, dipole correction) relaxed up to 6 Å on each side of the interface, and the same atoms of each slab alone, for up to three pairs of endings. The values are those of the pair with the highest work of separation less the cost of its two cuts, which is the potential's less what the bare slabs gain in DFT. Band edges are those of the unstrained bulk crystals in HSE06, plus any spin–orbit shift from r²SCAN in VASP, lined up by the atoms' potentials in each slab's middle, and followed to the interface along any field there.", "check_against_measurements": {"summary": "The valence offsets were compared with published measurements on 103 pairs, whatever face was measured, and the conduction offsets on 40, many of them derived from measured gaps. They were 0.91 and 0.93 eV off (root mean square). Half of the valence offsets were within 0.38 eV, but 19 missed by over 1 eV, and the worst by 3.9 eV. Sorted afterwards, those with a face that is said to be made neutral by a partly filled plane, or with a warning of a field, did no better than predicting no change, and those with a gap of over 6 eV were about 1.2 eV off. The work and the dipole are unchecked. About a fifth of the library was added after this comparison: most of its magnets, ordered alloys and semimetals, every crystal of over 24 atoms, and those with Pr, Nd or a noble gas.", "properties": {"valence offset": {"bar": "missed, with a mean error in a change of 0.92 eV, against a bar of 0.35 and 1.76 for predicting no change", "least_change_taken_as_resolved": "0.95 eV"}, "conduction offset": {"bar": "missed, with a mean error in a change of 0.70 eV, against a bar of 0.35 and 1.42 for predicting no change", "least_change_taken_as_resolved": "0.95 eV"}}}, "known_limit": "Our DFT code often warns that a k-mesh, which is shifted off Γ, lacks the crystal's symmetry. For 107 bulk crystals with that warning, the HSE06 gaps were within 0.1 eV of VASP's. Its effect on the slabs is untested.", "warnings": ["Nothing tests how far the two crystals would react in time, or whether this interface could be grown. Other faces, endings or oxygen contents can give very different values."], "substrate": {"formula": "InP", "space_group": "F-43m", "lattice_lengths_A": [5.886, 5.886, 5.886], "face": "(110)", "cells_in_the_ending": 1, "outer_planes_before_relaxing": "InP, InP at 2.1 Å", "on_the_relaxed_bare_face": "each element's outermost atom lies at a depth of 0.0 Å for P and 0.7 Å for In", "hse06_gap_eV": 1.38, "r2scan_rvv10_gap_without_spin_orbit_coupling_eV": 1.06, "spin_orbit_coupling_included": true, "bare_ionisation_energy_eV": 5.61, "bare_electron_affinity_eV": 4.23}, "film": {"formula": "BaS", "space_group": "Fm-3m", "lattice_lengths_A": [6.388, 6.388, 6.388], "face": "(100)", "cells_in_the_ending": 1, "outer_planes_before_relaxing": "BaS, BaS at 3.2 Å", "on_the_relaxed_bare_face": "each element's outermost atom lies at a depth of 0.0 Å for Ba and 0.0 Å for S", "note": "The lattice lengths are the unstrained crystal's, and the bare levels the strained film's.", "hse06_gap_eV": 3.07, "r2scan_rvv10_gap_without_spin_orbit_coupling_eV": 2.5, "spin_orbit_coupling_included": true, "bare_ionisation_energy_eV": 4.96, "bare_electron_affinity_eV": 1.9}, "fit": "6 cells of BaS(100) on 5 of InP(110), with [01-3] along [1-11], in 122.5 Å² and 182 atoms; the film is strained by +3.0% and −2.9% in the plane and +0.2% along its normal", "values": {"valence_offset_eV": -0.88, "conduction_offset_eV": 0.8, "work_of_separation_J_per_m2": 0.42, "shortest_distance_across_A": 2.59, "interface_dipole_eV": -1.54, "alignment": "straddling (type I), with the lower conduction edge in InP and the higher valence edge in InP"}, "standard_errors": {}, "definitions": {"valence_offset_eV": "The film's valence edge less the substrate's.", "conduction_offset_eV": "The film's conduction edge less the substrate's.", "work_of_separation_J_per_m2": "The energy to part the interface into two relaxed slabs, with the film still strained.", "shortest_distance_across_A": "The shortest distance between an atom of the substrate and one of the film.", "interface_dipole_eV": "How far joining raises the film's levels against the substrate's, from where a common vacuum level puts them."}, "search": ["the learned potential PET-MAD, with D3's dispersion, relaxed 32 placings, and has a work of separation of 0.43 J/m² for this one", "InP ends, before relaxing and in one cell of its face, in InP, InP at 2.1 Å", "BaS ends, before relaxing and in one cell of its face, in BaS, BaS at 3.2 Å"], "other_endings": [], "bonding": "shortest distance across 2.59 Å (S–In, the film's atom first); contacts within 1.17 times their covalent radii and 0.7 Å of both atoms' shortest: S–In 1.6 per nm² at 2.59–2.68 Å, Ba–P 4.9 per nm² at 3.13–3.73 Å, Ba–In 2.4 per nm² at 3.79–4.08 Å", "structure": {"cell_A": [[-8.324, 5.886, 0.0], [-4.162, -11.772, 0.0], [0.0, 0.0, 53.76]], "symbols": "In P In P In P In P In P In P In P In P In P In P In P In P In P In P In P In P In P In P In P In P In P In P In P In P In P In P In P In P In P In P In P In P In P In P In P In P In P In P In P In P In P In P In P In P In P In P In P In P In P In P In P In P In P In P In P Ba S Ba S Ba S Ba S Ba S Ba S Ba S Ba S Ba S Ba S Ba S Ba S Ba S Ba S Ba S Ba S Ba S Ba S Ba S Ba S Ba S Ba S Ba S Ba S Ba S Ba S Ba S Ba S Ba S Ba S Ba S Ba S Ba S Ba S Ba S Ba S", "substrate_atoms": 110, "positions_from_the_learned_potential_A": [[-8.33, -6.3, 7.53], [-6.24, -1.65, 6.86], [-6.24, -2.96, 9.08], [-8.32, -4.42, 9.18], [-8.32, -5.91, 11.28], [-6.24, -1.5, 11.22], [-6.24, -2.94, 13.32], [-8.32, -4.41, 13.32], [-8.32, -5.89, 15.41], [-6.24, -1.47, 15.41], [-6.24, -2.94, 17.49], [-8.32, -4.41, 17.49], [-8.32, -5.89, 19.57], [-6.24, -1.47, 19.57], [-6.24, -2.94, 21.65], [-8.32, -4.41, 21.65], [-8.33, -5.9, 23.67], [-6.24, -1.53, 23.78], [-6.16, -2.9, 25.97], [-8.29, -4.34, 25.73], [-8.41, -6.28, 27.24], [-6.14, -1.47, 28.11], [-8.33, -0.42, 7.53], [-6.24, 4.23, 6.86], [-6.24, 2.93, 9.08], [-8.32, 1.47, 9.18], [-8.32, -0.02, 11.28], [-6.24, 4.38, 11.22], [-6.24, 2.94, 13.32], [-8.32, 1.47, 13.32], [-8.32, 0.0, 15.41], [-6.24, 4.41, 15.41], [-6.24, 2.94, 17.49], [-8.32, 1.47, 17.49], [-8.32, 0.0, 19.57], [-6.24, 4.41, 19.57], [-6.24, 2.94, 21.65], [-8.32, 1.47, 21.65], [-8.3, -0.01, 23.74], [-6.25, 4.39, 23.75], [-6.3, 2.87, 25.82], [-8.34, 1.4, 25.88], [-8.38, -0.07, 27.99], [-6.3, 4.3, 27.97], [-4.16, -6.3, 7.53], [-2.08, -1.65, 6.86], [-2.08, -2.96, 9.08], [-4.16, -4.42, 9.18], [-4.16, -5.91, 11.28], [-2.08, -1.5, 11.22], [-2.08, -2.94, 13.32], [-4.16, -4.41, 13.32], [-4.16, -5.89, 15.41], [-2.08, -1.47, 15.41], [-2.08, -2.94, 17.49], [-4.16, -4.41, 17.49], [-4.16, -5.89, 19.57], [-2.08, -1.47, 19.57], [-2.08, -2.94, 21.65], [-4.16, -4.41, 21.65], [-4.16, -5.8, 23.82], [-2.1, -1.54, 23.77], [-2.09, -3.02, 25.89], [-4.18, -4.51, 26.09], [-4.25, -6.39, 28.05], [-2.01, -1.57, 28.01], [-4.16, -0.42, 7.53], [-6.24, -7.54, 6.86], [-6.24, -8.84, 9.08], [-4.16, 1.47, 9.18], [-4.16, -0.02, 11.28], [-6.24, -7.39, 11.22], [-6.24, -8.83, 13.32], [-4.16, 1.47, 13.32], [-4.16, 0.0, 15.41], [-6.24, -7.36, 15.41], [-6.24, -8.83, 17.49], [-4.16, 1.47, 17.49], [-4.16, 0.0, 19.57], [-6.24, -7.36, 19.57], [-6.24, -8.83, 21.65], [-4.16, 1.47, 21.65], [-4.17, -0.06, 23.65], [-6.22, -7.31, 23.69], [-6.27, -8.79, 25.75], [-4.16, 1.5, 25.68], [-4.07, -0.3, 27.38], [-6.45, -7.62, 28.0], [-8.33, 5.47, 7.53], [-10.41, -1.65, 6.86], [-10.4, -2.96, 9.08], [-4.16, -10.31, 9.18], [-8.32, 5.87, 11.28], [-10.4, -1.5, 11.22], [-10.41, -2.94, 13.32], [-4.16, -10.3, 13.32], [0.0, 0.0, 15.41], [-10.41, -1.47, 15.41], [-10.41, -2.94, 17.49], [-4.16, -10.3, 17.49], [0.0, 0.0, 19.57], [-10.41, -1.47, 19.57], [-10.41, -2.94, 21.65], [-4.16, -10.3, 21.65], [-0.03, -0.05, 23.66], [-10.42, -1.43, 23.69], [-10.38, -2.87, 25.77], [-4.16, -10.21, 25.67], [-8.31, 5.58, 27.27], [-10.35, -1.69, 27.95], [-2.71, -0.74, 46.9], [-7.91, 4.17, 46.89], [-7.91, 4.17, 43.76], [-2.72, -0.73, 43.77], [-2.72, -0.73, 40.55], [-7.92, 4.17, 40.55], [-7.92, 4.17, 37.35], [-2.72, -0.73, 37.35], [-2.71, -0.7, 34.17], [-7.95, 4.13, 34.12], [-7.92, 4.14, 30.87], [-2.75, -0.58, 31.17], [-4.79, -6.62, 46.9], [-10.0, -1.72, 46.89], [-10.0, -1.71, 43.76], [-4.8, -6.61, 43.77], [-4.8, -6.62, 40.55], [-10.0, -1.71, 40.55], [-10.0, -1.71, 37.35], [-4.8, -6.62, 37.35], [-4.78, -6.56, 34.07], [-10.03, -1.69, 34.19], [-9.94, -1.86, 31.05], [-4.6, -6.37, 30.74], [-6.88, -2.7, 46.9], [-3.75, -3.68, 46.89], [-3.75, -3.67, 43.76], [-6.88, -2.69, 43.77], [-6.88, -2.69, 40.55], [-3.76, -3.67, 40.55], [-3.76, -3.67, 37.35], [-6.88, -2.69, 37.35], [-6.85, -2.73, 34.2], [-3.69, -3.66, 34.05], [-3.88, -3.37, 30.63], [-6.95, -2.81, 31.22], [-8.96, 1.22, 46.9], [-5.83, 0.25, 46.89], [-5.83, 0.25, 43.76], [-8.96, 1.24, 43.77], [-8.96, 1.23, 40.55], [-5.84, 0.25, 40.55], [-5.84, 0.25, 37.35], [-8.96, 1.23, 37.35], [-8.98, 1.22, 34.15], [-5.91, 0.25, 34.18], [-5.8, 0.21, 31.02], [-8.8, 1.08, 30.3], [-4.79, 3.19, 46.9], [-5.83, -9.56, 46.89], [-5.83, -9.56, 43.76], [-4.8, 3.2, 43.77], [-4.8, 3.19, 40.55], [-5.84, -9.56, 40.55], [-5.84, -9.56, 37.35], [-4.8, 3.19, 37.35], [-4.79, 3.17, 34.17], [-5.8, -9.5, 34.12], [-5.87, -9.51, 30.86], [-4.79, 3.12, 31.16], [-11.04, -4.66, 46.9], [-7.91, -5.64, 46.89], [-7.91, -5.64, 43.76], [-11.04, -4.65, 43.77], [-11.04, -4.65, 40.55], [-7.92, -5.64, 40.55], [-7.92, -5.64, 37.35], [-11.04, -4.65, 37.35], [-11.07, -4.68, 34.12], [-7.91, -5.67, 34.14], [-7.99, -5.72, 30.98], [-11.11, -4.72, 31.01]], "relaxed_positions_A": [[-8.33, -6.3, 7.53], [-6.24, -1.65, 6.86], [-6.24, -2.96, 9.08], [-8.32, -4.42, 9.18], [-8.32, -5.91, 11.28], [-6.24, -1.5, 11.22], [-6.24, -2.94, 13.32], [-8.32, -4.41, 13.32], [-8.32, -5.89, 15.41], [-6.24, -1.47, 15.41], [-6.24, -2.94, 17.49], [-8.32, -4.41, 17.49], [-8.32, -5.89, 19.57], [-6.24, -1.47, 19.57], [-6.24, -2.94, 21.65], [-8.32, -4.41, 21.65], [-8.32, -5.89, 23.68], [-6.24, -1.53, 23.77], [-6.15, -2.9, 25.98], [-8.27, -4.34, 25.74], [-8.39, -6.29, 27.26], [-6.14, -1.49, 28.13], [-8.33, -0.42, 7.53], [-6.24, 4.23, 6.86], [-6.24, 2.93, 9.08], [-8.32, 1.47, 9.18], [-8.32, -0.02, 11.28], [-6.24, 4.38, 11.22], [-6.24, 2.94, 13.32], [-8.32, 1.47, 13.32], [-8.32, 0.0, 15.41], [-6.24, 4.41, 15.41], [-6.24, 2.94, 17.49], [-8.32, 1.47, 17.49], [-8.32, 0.0, 19.57], [-6.24, 4.41, 19.57], [-6.24, 2.94, 21.65], [-8.32, 1.47, 21.65], [-8.3, -0.02, 23.75], [-6.24, 4.39, 23.75], [-6.3, 2.88, 25.83], [-8.33, 1.39, 25.88], [-8.37, -0.07, 28.01], [-6.28, 4.27, 27.98], [-4.16, -6.3, 7.53], [-2.08, -1.65, 6.86], [-2.08, -2.96, 9.08], [-4.16, -4.42, 9.18], [-4.16, -5.91, 11.28], [-2.08, -1.5, 11.22], [-2.08, -2.94, 13.32], [-4.16, -4.41, 13.32], [-4.16, -5.89, 15.41], [-2.08, -1.47, 15.41], [-2.08, -2.94, 17.49], [-4.16, -4.41, 17.49], [-4.16, -5.89, 19.57], [-2.08, -1.47, 19.57], [-2.08, -2.94, 21.65], [-4.16, -4.41, 21.65], [-4.16, -5.8, 23.83], [-2.09, -1.55, 23.77], [-2.08, -3.02, 25.9], [-4.17, -4.52, 26.1], [-4.23, -6.41, 28.07], [-2.0, -1.59, 28.03], [-4.16, -0.42, 7.53], [-6.24, -7.54, 6.86], [-6.24, -8.84, 9.08], [-4.16, 1.47, 9.18], [-4.16, -0.02, 11.28], [-6.24, -7.39, 11.22], [-6.24, -8.83, 13.32], [-4.16, 1.47, 13.32], [-4.16, 0.0, 15.41], [-6.24, -7.36, 15.41], [-6.24, -8.83, 17.49], [-4.16, 1.47, 17.49], [-4.16, 0.0, 19.57], [-6.24, -7.36, 19.57], [-6.24, -8.83, 21.65], [-4.16, 1.47, 21.65], [-4.17, -0.06, 23.66], [-6.22, -7.32, 23.7], [-6.27, -8.8, 25.75], [-4.16, 1.49, 25.68], [-4.06, -0.32, 27.4], [-6.44, -7.65, 28.01], [-8.33, 5.47, 7.53], [-10.41, -1.65, 6.86], [-10.4, -2.96, 9.08], [-4.16, -10.31, 9.18], [-8.32, 5.87, 11.28], [-10.4, -1.5, 11.22], [-10.41, -2.94, 13.32], [-4.16, -10.3, 13.32], [0.0, 0.0, 15.41], [-10.41, -1.47, 15.41], [-10.41, -2.94, 17.49], [-4.16, -10.3, 17.49], [0.0, 0.0, 19.57], [-10.41, -1.47, 19.57], [-10.41, -2.94, 21.65], [-4.16, -10.3, 21.65], [-0.03, -0.05, 23.67], [-10.42, -1.43, 23.69], [-10.37, -2.88, 25.77], [-4.16, -10.21, 25.67], [-8.29, 5.59, 27.31], [-10.33, -1.71, 27.95], [-2.72, -0.73, 46.9], [-7.92, 4.18, 46.89], [-7.92, 4.18, 43.76], [-2.72, -0.72, 43.77], [-2.72, -0.72, 40.55], [-7.93, 4.18, 40.55], [-7.93, 4.18, 37.35], [-2.72, -0.72, 37.35], [-2.71, -0.69, 34.18], [-7.95, 4.13, 34.11], [-7.93, 4.14, 30.89], [-2.76, -0.56, 31.16], [-4.8, -6.62, 46.9], [-10.0, -1.71, 46.89], [-10.0, -1.7, 43.76], [-4.8, -6.6, 43.77], [-4.8, -6.61, 40.55], [-10.01, -1.7, 40.55], [-10.01, -1.7, 37.35], [-4.8, -6.61, 37.35], [-4.78, -6.56, 34.1], [-10.04, -1.69, 34.19], [-9.95, -1.84, 31.06], [-4.61, -6.35, 30.72], [-6.88, -2.69, 46.9], [-3.76, -3.67, 46.89], [-3.76, -3.67, 43.76], [-6.89, -2.68, 43.77], [-6.88, -2.68, 40.55], [-3.76, -3.67, 40.55], [-3.76, -3.67, 37.35], [-6.88, -2.68, 37.35], [-6.85, -2.72, 34.21], [-3.7, -3.65, 34.03], [-3.89, -3.36, 30.66], [-6.97, -2.79, 31.22], [-8.96, 1.23, 46.9], [-5.84, 0.25, 46.89], [-5.84, 0.26, 43.76], [-8.97, 1.24, 43.77], [-8.97, 1.24, 40.55], [-5.84, 0.26, 40.55], [-5.84, 0.26, 37.35], [-8.97, 1.24, 37.35], [-8.98, 1.22, 34.18], [-5.91, 0.25, 34.18], [-5.81, 0.23, 31.04], [-8.8, 1.08, 30.28], [-4.8, 3.19, 46.9], [-5.84, -9.56, 46.89], [-5.84, -9.55, 43.76], [-4.8, 3.21, 43.77], [-4.8, 3.2, 40.55], [-5.84, -9.55, 40.55], [-5.84, -9.55, 37.35], [-4.8, 3.2, 37.35], [-4.8, 3.18, 34.19], [-5.8, -9.49, 34.11], [-5.89, -9.49, 30.89], [-4.8, 3.14, 31.16], [-11.04, -4.65, 46.9], [-7.92, -5.63, 46.89], [-7.92, -5.63, 43.76], [-11.05, -4.64, 43.77], [-11.05, -4.65, 40.55], [-7.93, -5.63, 40.55], [-7.93, -5.63, 37.35], [-11.05, -4.65, 37.35], [-11.07, -4.68, 34.14], [-7.91, -5.66, 34.13], [-8.01, -5.69, 30.98], [-11.13, -4.72, 30.99]], "largest_force_eV_per_A": 0.055}, "run_times": ["structure search with the learned potential PET-MAD and D3 (182 atoms): 356 s on 16 vCPUs (AMD EPYC).", "r²SCAN+rVV10 potentials and edges of a bulk crystal in our DFT code, 2 runs (2 atoms): 5 to 13 s each on 16 vCPUs (AMD EPYC, Intel Xeon).", "HSE06 band edges of a bulk crystal in our DFT code, 2 runs (2 atoms): 8 to 19 s each on 16 vCPUs (AMD EPYC, Intel Xeon).", "r²SCAN+rVV10 relaxation of a slab in our DFT code, 3 runs (72 to 182 atoms): 23 to 266 s each on 16 vCPUs (AMD EPYC, Intel Xeon).", "r²SCAN+rVV10 single point of a slab in our DFT code, 3 runs (72 to 182 atoms): 15 to 136 s each on 16 vCPUs (AMD EPYC)."]}